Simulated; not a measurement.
{"material": "Cmcm ScGe₂(010) on Fd-3m La₂Zr₂O₇(110)", "family": "metals on semiconductors and insulators", "design": {"substrate": "La2Zr2O7", "film": "ScGe2", "fit": 1}, "method": "One abrupt interface between two stoichiometric slabs in vacuum, at 0 K, with the film strained to the substrate. Indices are on the axes of each space group's standard setting. Each crystal was relaxed beforehand in r²SCAN+rVV10 in VASP. The learned potential PET-MAD ranked its faces and endings, and with D3 chose the arrangement, and but for magnetic metals and some other magnets set the film's thinning and inner displacements and each slab's far face, which DFT holds as they are. r²SCAN+rVV10 in our DFT code (PAW, 480 eV, dipole correction) relaxed up to 6 Å on each side of the interface, and the same atoms of each slab alone, for up to three pairs of endings. The values are those of the pair with the highest work of separation less the cost of its two cuts, which is the potential's less what the bare slabs gain in DFT. Band edges are those of the unstrained bulk crystals in HSE06, plus any spin–orbit shift from r²SCAN in VASP, lined up by the atoms' potentials in each slab's middle, and followed to the interface along any field there.", "check_against_measurements": {"summary": "The barriers were compared with published measurements on 249 pairs, whatever face was measured and with a pair's two barriers related by its measured gap, and were 0.45 eV off for electrons and 0.53 for holes (root mean square), with the largest misses on wide gaps. Their differences between two substrates under one metal beat predicting none, though for electrons only narrowly without the gaps of over 5 eV, but those between two metals on one substrate didn't: they were 0.44 eV off against 0.38, though 70% of those measured at 0.2 eV or more had the right sign. The works were compared with those of 62 pairs, mostly from liquid drops on ceramics or glass and then raised by 28% (the median by which the solid metals' calculated surface energies exceed their liquids' measured surface tensions), and were 0.76 J/m² too high on average, most of all on nitrides, SiC and diamond, and their differences were worse than predicting none (1.04 against 0.54 J/m²). The dipole is unchecked. Where two metals' barriers were calculated to differ by 0.65 eV or more, the measured difference was typically a third of that, so a ranking of metals is the calculation's, and may not hold in real contacts. The 25 electron barriers that were calculated at 0.6 eV or less, with 1.5 eV or more for holes, were 0.5 eV too low on average. About a fifth of the library was added after this comparison: most of its magnets, ordered alloys and semimetals, every crystal of over 24 atoms, and those with Pr, Nd or a noble gas. Eleven electron barriers with those metals, seven of them Cr's, were then 0.77 eV off, or 0.43 without Cr on BN, which was 2.2 eV too low. Three more were stopped unfinished.", "properties": {"electron barrier": {"bar": "missed, with an error in a change of substrate of 0.63 eV, against a bar of 0.40 and 1.31 for predicting no change", "least_change_taken_as_resolved": "0.65 eV"}, "hole barrier": {"bar": "missed, with an error in a change of substrate of 0.80 eV, against a bar of 0.40 and 1.71 for predicting no change", "least_change_taken_as_resolved": "0.8 eV"}}, "failed": {"a barrier's change between two metals on one substrate": "an error of 0.44 eV, against a bar of 0.40 and 0.38 for predicting no change", "work of separation": "an error in a change of 1.04 J/m², against a bar of 0.45 and 0.54 for predicting no change"}}, "known_limit": "Against measurements of liquid metals on crystals with a gap, this method's works of separation did worse than predicting no change. They are those of ideal, clean faces, and can be many times the measured ones, above all on diamond, SiC and nitrides. Our DFT code often warns that a k-mesh, which is shifted off Γ, lacks the crystal's symmetry. For 107 bulk crystals with that warning, the HSE06 gaps were within 0.1 eV of VASP's. Its effect on the slabs is untested.", "warnings": ["Nothing tests how far the two crystals would react in time, or whether this interface could be grown. Other faces, endings or oxygen contents can give very different values."], "caution": "Some of these results are doubtful; see the notes after them.", "substrate": {"formula": "La2Zr2O7", "space_group": "Fd-3m", "lattice_lengths_A": [10.784, 10.784, 10.784], "face": "(110)", "cells_in_the_ending": 1, "outer_planes_before_relaxing": "O₂, LaZr at 0.3 Å, O₂ at 0.7 Å, La₂Zr₂O₆ at 2.2 Å (the cut goes through a plane of O₄, and leaves it partly filled, with O₂)", "on_the_relaxed_bare_face": "each element's outermost atom lies at a depth of 0.0 Å for O, 0.2 Å for La and 0.3 Å for Zr", "hse06_gap_eV": 5.55, "r2scan_rvv10_gap_without_spin_orbit_coupling_eV": 4.49, "spin_orbit_coupling_included": true, "bare_ionisation_energy_eV": 6.64, "bare_electron_affinity_eV": 1.1}, "film": {"formula": "ScGe2", "space_group": "Cmcm", "lattice_lengths_A": [3.868, 14.955, 3.777], "face": "(010)", "cells_in_the_ending": 1, "outer_planes_before_relaxing": "Sc, Ge at 0.7 Å, Ge at 2.4 Å", "on_the_relaxed_bare_face": "each element's outermost atom lies at a depth of 0.0 Å for Ge and 1.2 Å for Sc", "note": "The lattice lengths are the unstrained crystal's, and the bare levels the strained film's.", "bare_work_function_eV": 3.62}, "fit": "6 cells of ScGe₂(010) on 1 of La₂Zr₂O₇(110), with [100] along [1-10], in 82.2 Å² and 182 atoms; the film is strained by −1.4% and −4.8% in the plane and +2.9% along its normal", "values": {"electron_barrier_eV": 1.46, "hole_barrier_eV": 4.08, "work_of_separation_J_per_m2": 1.58, "shortest_distance_across_A": 1.99, "interface_dipole_eV": 1.06}, "standard_errors": {}, "definitions": {"electron_barrier_eV": "The substrate's conduction edge less the Fermi level.", "hole_barrier_eV": "The Fermi level less the substrate's valence edge.", "work_of_separation_J_per_m2": "The energy to part the interface into two relaxed slabs, with the film still strained.", "shortest_distance_across_A": "The shortest distance between an atom of the substrate and one of the film.", "interface_dipole_eV": "How far joining raises the film's levels against the substrate's, from where a common vacuum level puts them."}, "search": ["the learned potential PET-MAD, with D3's dispersion, relaxed 32 placings of 2 pairs of endings, and has a work of separation of 1.54 J/m² for this one", "La₂Zr₂O₇ ends, before relaxing and in one cell of its face, in O₂, LaZr at 0.3 Å, O₂ at 0.7 Å, La₂Zr₂O₆ at 2.2 Å (the cut goes through a plane of O₄, and leaves it partly filled, with O₂)", "ScGe₂ ends, before relaxing and in one cell of its face, in Sc, Ge at 0.7 Å, Ge at 2.4 Å"], "other_endings": ["in the same DFT with ScGe₂ ending in Ge₂, Sc at 2.2 Å, Ge at 2.9 Å, which ranks 0.78 J/m² behind: electron barrier 2.02 eV, hole barrier 3.53 eV, dipole +2.09 eV and work of separation 0.85 J/m², with a bare work function of 5.20 eV for ScGe₂ and Ge–O nearest across (its joined cell's furthest atom, of Ge, moved 0.90 Å)"], "bonding": "shortest distance across 1.99 Å (Sc–O, the film's atom first); contacts within 1.17 times their covalent radii and 0.7 Å of both atoms' shortest: Sc–O 4.9 per nm² at 1.99–2.13 Å, Ge–Zr 3.6 per nm² at 2.80–3.33 Å, Ge–La 1.2 per nm² at 3.06 Å", "structure": {"cell_A": [[7.625, 0.0, 0.0], [0.0, 10.784, 0.0], [0.0, 0.0, 48.0]], "symbols": "O O La Zr O O La La Zr Zr O O O O O O O O O O La La Zr Zr O O O O La La Zr Zr O O O O O O O O O O La La Zr Zr O O O O La La Zr Zr O O O O O O O O O O La La Zr Zr O O O O La La Zr Zr O O O O O O O O O O La La Zr Zr O O O O La La Zr Zr O O O O O O O O La Zr O O Ge Ge Sc Ge Ge Sc Ge Ge Sc Ge Ge Sc Ge Ge Sc Ge Ge Sc Ge Ge Sc Ge Ge Sc Ge Ge Sc Ge Ge Sc Ge Ge Sc Ge Ge Sc Ge Ge Sc Ge Ge Sc Ge Ge Sc Ge Ge Sc Ge Ge Sc Ge Ge Sc Ge Ge Sc Ge Ge Sc Ge Ge Sc Ge Ge Sc Ge Ge Sc Ge Ge Sc", "substrate_atoms": 110, "positions_from_the_learned_potential_A": [[5.93, 8.13, 6.86], [1.7, 8.14, 6.86], [3.81, 9.62, 7.09], [7.62, 9.26, 7.18], [1.49, 0.01, 7.41], [6.13, 0.01, 7.41], [1.93, 6.74, 8.86], [5.7, 6.74, 8.86], [1.81, 1.2, 9.03], [5.82, 1.2, 9.03], [3.81, 8.34, 8.9], [0.0, 5.55, 9.01], [0.0, 2.13, 8.95], [3.81, 0.68, 8.73], [0.0, 8.57, 9.02], [3.81, 5.23, 8.94], [1.6, 10.75, 10.55], [2.25, 2.71, 10.4], [5.37, 2.71, 10.4], [6.03, 10.75, 10.55], [7.62, 4.05, 10.7], [3.81, 9.31, 10.94], [7.62, 9.36, 10.93], [3.81, 4.12, 10.71], [6.03, 8.11, 11.19], [5.38, 5.39, 11.22], [2.24, 5.39, 11.21], [1.6, 8.11, 11.19], [5.72, 1.35, 12.75], [1.91, 1.35, 12.75], [5.72, 6.74, 12.75], [1.91, 6.74, 12.75], [0.0, 2.7, 12.75], [3.81, 0.0, 12.75], [3.81, 7.63, 12.75], [0.0, 5.85, 12.75], [3.81, 3.16, 12.75], [0.0, 10.32, 12.75], [5.39, 5.39, 14.33], [6.05, 8.09, 14.33], [1.58, 8.09, 14.33], [2.23, 5.39, 14.33], [3.81, 9.44, 14.66], [0.0, 4.04, 14.66], [3.81, 4.04, 14.66], [0.0, 9.44, 14.66], [2.23, 2.7, 14.98], [1.58, 0.0, 14.98], [6.05, 0.0, 14.98], [5.39, 2.7, 14.98], [1.91, 6.74, 16.56], [5.72, 6.74, 16.56], [1.91, 1.35, 16.56], [5.72, 1.35, 16.56], [3.81, 8.09, 16.56], [0.0, 5.39, 16.56], [0.0, 2.23, 16.56], [3.81, 0.46, 16.56], [0.0, 8.55, 16.56], [3.81, 4.93, 16.56], [1.58, 0.0, 18.14], [2.23, 2.7, 18.14], [5.39, 2.7, 18.14], [6.05, 0.0, 18.14], [0.0, 4.04, 18.47], [3.81, 9.44, 18.47], [0.0, 9.44, 18.47], [3.81, 4.04, 18.47], [6.05, 8.09, 18.8], [5.39, 5.39, 18.8], [2.23, 5.39, 18.8], [1.58, 8.09, 18.8], [5.72, 1.35, 20.37], [1.91, 1.35, 20.37], [5.72, 6.74, 20.37], [1.91, 6.74, 20.37], [0.0, 2.7, 20.37], [3.81, 0.0, 20.37], [3.81, 7.63, 20.37], [0.0, 5.85, 20.37], [3.81, 3.16, 20.37], [0.0, 10.32, 20.37], [5.4, 5.37, 21.92], [6.04, 8.11, 21.94], [1.58, 8.11, 21.94], [2.22, 5.37, 21.92], [3.81, 9.37, 22.2], [7.62, 4.02, 22.39], [3.81, 4.11, 22.39], [7.62, 9.41, 22.24], [2.25, 2.72, 22.77], [1.54, 0.02, 22.67], [6.09, 0.02, 22.66], [5.37, 2.72, 22.77], [1.93, 6.65, 24.12], [5.7, 6.65, 24.12], [1.89, 1.31, 24.17], [5.74, 1.3, 24.17], [3.81, 8.11, 24.09], [0.0, 5.41, 24.16], [0.0, 2.05, 24.23], [3.81, 0.36, 24.08], [7.62, 8.53, 24.14], [3.81, 5.16, 24.14], [1.5, 0.0, 25.85], [6.12, 0.0, 25.85], [3.81, 9.55, 25.82], [7.62, 9.27, 25.99], [5.84, 8.06, 26.22], [1.78, 8.06, 26.21], [7.62, 7.79, 41.14], [1.9, 9.58, 41.09], [7.62, 9.58, 38.79], [5.72, 7.78, 38.08], [1.9, 9.58, 36.38], [7.62, 7.78, 35.62], [1.9, 7.78, 33.42], [7.62, 9.57, 33.34], [5.71, 9.59, 31.17], [7.62, 7.72, 30.41], [7.62, 9.57, 28.74], [1.92, 7.75, 28.17], [3.81, 7.79, 41.14], [5.72, 9.58, 41.09], [3.81, 9.58, 38.79], [1.9, 7.78, 38.08], [5.71, 9.58, 36.38], [3.81, 7.78, 35.62], [5.71, 7.78, 33.42], [3.81, 9.57, 33.34], [1.9, 9.59, 31.17], [3.81, 7.79, 30.46], [3.81, 9.72, 28.88], [5.7, 7.75, 28.18], [7.62, 0.6, 41.14], [1.9, 2.39, 41.09], [7.62, 2.39, 38.79], [5.72, 0.59, 38.08], [1.9, 2.39, 36.38], [7.62, 0.59, 35.62], [1.9, 0.59, 33.42], [7.62, 2.38, 33.34], [5.74, 2.4, 31.21], [7.62, 0.62, 30.36], [7.62, 2.39, 28.58], [1.86, 0.65, 27.85], [3.81, 0.6, 41.14], [5.72, 2.39, 41.09], [3.81, 2.39, 38.79], [1.9, 0.59, 38.08], [5.71, 2.39, 36.38], [3.81, 0.59, 35.62], [5.71, 0.59, 33.42], [3.81, 2.38, 33.34], [1.87, 2.39, 31.21], [3.81, 1.9, 29.29], [3.81, 2.47, 26.64], [5.76, 0.65, 27.85], [7.62, 4.19, 41.14], [1.9, 5.99, 41.09], [7.62, 5.99, 38.79], [5.72, 4.19, 38.08], [1.9, 5.99, 36.38], [7.62, 4.19, 35.62], [1.9, 4.18, 33.42], [7.62, 5.98, 33.34], [5.71, 5.95, 31.19], [7.62, 4.17, 30.32], [7.62, 5.89, 28.55], [2.05, 4.05, 28.16], [3.81, 4.19, 41.14], [5.72, 5.99, 41.09], [3.81, 5.99, 38.79], [1.9, 4.19, 38.08], [5.71, 5.99, 36.38], [3.81, 4.19, 35.62], [5.71, 4.18, 33.42], [3.81, 5.98, 33.34], [1.91, 5.95, 31.19], [3.81, 4.17, 30.38], [3.81, 5.97, 28.67], [5.56, 4.04, 28.17]], "relaxed_positions_A": [[5.93, 8.13, 6.86], [1.7, 8.14, 6.86], [3.81, 9.62, 7.09], [7.62, 9.26, 7.18], [1.49, 0.01, 7.41], [6.13, 0.01, 7.41], [1.93, 6.74, 8.86], [5.7, 6.74, 8.86], [1.81, 1.2, 9.03], [5.82, 1.2, 9.03], [3.81, 8.34, 8.9], [0.0, 5.55, 9.01], [0.0, 2.13, 8.95], [3.81, 0.68, 8.73], [0.0, 8.57, 9.02], [3.81, 5.23, 8.94], [1.6, 10.75, 10.55], [2.25, 2.71, 10.4], [5.37, 2.71, 10.4], [6.03, 10.75, 10.55], [7.62, 4.05, 10.7], [3.81, 9.31, 10.94], [7.62, 9.36, 10.93], [3.81, 4.12, 10.71], [6.03, 8.11, 11.19], [5.38, 5.39, 11.22], [2.24, 5.39, 11.21], [1.6, 8.11, 11.19], [5.72, 1.35, 12.75], [1.91, 1.35, 12.75], [5.72, 6.74, 12.75], [1.91, 6.74, 12.75], [0.0, 2.7, 12.75], [3.81, 0.0, 12.75], [3.81, 7.63, 12.75], [0.0, 5.85, 12.75], [3.81, 3.16, 12.75], [0.0, 10.32, 12.75], [5.39, 5.39, 14.33], [6.05, 8.09, 14.33], [1.58, 8.09, 14.33], [2.23, 5.39, 14.33], [3.81, 9.44, 14.66], [0.0, 4.04, 14.66], [3.81, 4.04, 14.66], [0.0, 9.44, 14.66], [2.23, 2.7, 14.98], [1.58, 0.0, 14.98], [6.05, 0.0, 14.98], [5.39, 2.7, 14.98], [1.91, 6.74, 16.56], [5.72, 6.74, 16.56], [1.91, 1.35, 16.56], [5.72, 1.35, 16.56], [3.81, 8.09, 16.56], [0.0, 5.39, 16.56], [0.0, 2.23, 16.56], [3.81, 0.46, 16.56], [0.0, 8.55, 16.56], [3.81, 4.93, 16.56], [1.58, 0.0, 18.14], [2.23, 2.7, 18.14], [5.39, 2.7, 18.14], [6.05, 0.0, 18.14], [0.0, 4.04, 18.47], [3.81, 9.44, 18.47], [0.0, 9.44, 18.47], [3.81, 4.04, 18.47], [6.05, 8.09, 18.8], [5.39, 5.39, 18.8], [2.23, 5.39, 18.8], [1.58, 8.09, 18.8], [5.72, 1.35, 20.37], [1.91, 1.35, 20.37], [5.72, 6.74, 20.37], [1.91, 6.74, 20.37], [0.0, 2.7, 20.37], [3.81, 0.0, 20.37], [3.81, 7.63, 20.37], [0.0, 5.85, 20.37], [3.81, 3.16, 20.37], [0.0, 10.32, 20.37], [5.4, 5.37, 21.92], [6.04, 8.11, 21.93], [1.58, 8.11, 21.93], [2.22, 5.37, 21.92], [3.81, 9.37, 22.22], [7.63, 4.01, 22.41], [3.81, 4.11, 22.39], [7.63, 9.41, 22.24], [2.25, 2.71, 22.75], [1.55, 0.02, 22.65], [6.08, 0.02, 22.65], [5.37, 2.71, 22.75], [1.93, 6.65, 24.15], [5.7, 6.65, 24.14], [1.89, 1.3, 24.17], [5.74, 1.3, 24.17], [3.81, 8.1, 24.1], [-0.0, 5.44, 24.13], [-0.0, 2.04, 24.2], [3.81, 0.35, 24.07], [7.62, 8.53, 24.14], [3.81, 5.16, 24.13], [1.5, 0.02, 25.87], [6.12, 0.02, 25.87], [3.81, 9.56, 25.85], [7.62, 9.28, 25.98], [5.87, 8.07, 26.23], [1.76, 8.07, 26.23], [7.63, 7.78, 41.16], [1.9, 9.57, 41.11], [7.62, 9.57, 38.81], [5.72, 7.78, 38.11], [1.9, 9.57, 36.4], [7.62, 7.77, 35.64], [1.9, 7.77, 33.44], [7.63, 9.57, 33.37], [5.72, 9.57, 31.18], [7.62, 7.69, 30.37], [7.62, 9.59, 28.77], [1.93, 7.75, 28.19], [3.81, 7.78, 41.16], [5.72, 9.57, 41.11], [3.81, 9.57, 38.81], [1.91, 7.78, 38.11], [5.71, 9.57, 36.4], [3.81, 7.77, 35.64], [5.71, 7.77, 33.44], [3.81, 9.57, 33.37], [1.9, 9.57, 31.18], [3.81, 7.76, 30.49], [3.81, 9.7, 28.91], [5.69, 7.75, 28.19], [7.63, 0.59, 41.16], [1.9, 2.38, 41.11], [7.62, 2.38, 38.81], [5.72, 0.59, 38.11], [1.9, 2.38, 36.4], [7.62, 0.59, 35.64], [1.9, 0.58, 33.44], [7.63, 2.38, 33.37], [5.74, 2.4, 31.2], [7.62, 0.62, 30.42], [7.62, 2.38, 28.57], [1.88, 0.65, 27.87], [3.81, 0.59, 41.16], [5.72, 2.38, 41.11], [3.81, 2.38, 38.81], [1.91, 0.59, 38.11], [5.71, 2.38, 36.4], [3.81, 0.59, 35.64], [5.71, 0.58, 33.44], [3.81, 2.38, 33.37], [1.88, 2.4, 31.2], [3.81, 2.06, 29.19], [3.81, 2.48, 26.62], [5.74, 0.65, 27.87], [7.63, 4.19, 41.16], [1.9, 5.98, 41.11], [7.62, 5.98, 38.81], [5.72, 4.18, 38.11], [1.9, 5.98, 36.4], [7.62, 4.18, 35.64], [1.9, 4.18, 33.44], [7.63, 5.97, 33.37], [5.72, 5.95, 31.2], [7.62, 4.18, 30.29], [7.62, 5.88, 28.5], [2.04, 4.05, 28.16], [3.81, 4.19, 41.16], [5.72, 5.98, 41.11], [3.81, 5.98, 38.81], [1.91, 4.18, 38.11], [5.71, 5.98, 36.4], [3.81, 4.18, 35.64], [5.71, 4.18, 33.44], [3.81, 5.97, 33.37], [1.9, 5.95, 31.2], [3.81, 4.19, 30.43], [3.81, 5.96, 28.68], [5.58, 4.05, 28.16]], "largest_force_eV_per_A": 0.03}, "notes_on_the_results": {"warnings": ["La₂Zr₂O₇'s bare levels, and so the dipole, are those of its partly filled plane, and may be far from a real surface's. So may the line-up, where the crystals hardly bond.", "The joined cell has rearranged, moving an atom of Ge in ScGe₂ by 2.1 Å, and another search could end elsewhere.", "Alone, the slab of ScGe₂ has rearranged, moving an atom of Ge by 1.8 Å, much as in the joined cell. Its bare levels are that slab's, and the work is measured against it."]}, "run_times": ["structure search with the learned potential PET-MAD and D3 (182 atoms): 451 s on 16 vCPUs (AMD EPYC).", "r²SCAN+rVV10 potentials and edges of a bulk crystal in our DFT code (22 atoms): 9 s on 16 vCPUs (AMD EPYC).", "HSE06 band edges of a bulk crystal in our DFT code (22 atoms): 13 s on 60 vCPUs (AMD EPYC).", "r²SCAN+rVV10 relaxation of a slab in our DFT code, 5 runs (72 to 182 atoms): 60 to 2,245 s each on 16 vCPUs (AMD EPYC, Intel Xeon).", "r²SCAN+rVV10 single point of a slab in our DFT code, 2 runs (182 atoms): 279 to 304 s each on 60 vCPUs (Intel Xeon).", "r²SCAN+rVV10 single point of a slab in our DFT code, 3 runs (72 to 110 atoms): 147 to 259 s each on 16 vCPUs (Intel Xeon)."]}